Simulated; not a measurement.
{"material": "amorphous Si₉₃Al₇ oxynitride with 6% N", "family": "silicate, aluminate and oxynitride glasses", "design": {"Al": 7, "Mg": 0, "Sr": 0, "La": 0, "Y": 0, "Sc": 0, "Ta": 0, "Ti": 0, "nitrogen": 6}, "nominal_atomic_percent": {"Si": 31.98, "Al": 2.41, "O": 61.67, "N": 3.94}, "method": "One small cell of this glass, which a learned potential quenched from the melt. r²SCAN in the DFT code relaxed the atoms without spin, in a cell whose volume the potential had set, and HSE06 was run on the result. A gap lies between a cell's highest filled and lowest empty levels at Γ, so tail and defect states count. The formation energy is from the elements' crystals and O₂ and N₂ molecules, with no correction. The quench is many orders of magnitude faster than any real melt's, and the glass has no hydrogen or pores, so a deposited film may be denser or lighter. This composition may crystallise, unmix or lose nitrogen when it is really melted.", "check_against_measurements": "None of these values has been checked against measurements.", "atoms_in_the_cell": {"Al": 1, "N": 3, "O": 49, "Si": 26}, "shows_crystalline_order": false, "formation_energy_ev_per_atom": -2.802, "r2scan_gap_ev": 5.465, "hse06_gap_ev": 6.483, "relaxation": {"converged": true, "steps": 5, "energy_change_ev": -0.055, "largest_force_left_ev_per_angstrom": 0.068}, "structure_from_the_learned_potential": {"cubic_cell_side_angstrom": 10.504, "positions_angstrom": {"Al": [[7.975, 3.93, 1.674]], "N": [[5.115, 8.186, 0.707], [7.211, 10.097, 0.095], [2.248, 4.683, 0.065]], "O": [[6.891, 0.12, 4.708], [2.067, 7.395, 5.243], [5.702, 9.527, 6.802], [7.575, 6.388, 5.12], [2.948, 2.755, 3.716], [4.379, 4.725, 1.89], [0.678, 6.61, 1.318], [8.103, 0.737, 2.437], [9.215, 3.923, 2.832], [1.064, 3.007, 1.868], [9.599, 10.454, 0.198], [0.474, 8.161, 7.222], [5.341, 9.983, 2.259], [8.329, 2.991, 8.518], [8.469, 2.294, 0.504], [9.566, 4.623, 5.362], [0.094, 3.28, 9.841], [4.789, 7.856, 8.562], [4.013, 7.732, 3.368], [6.616, 7.839, 3.124], [0.499, 2.765, 4.415], [8.996, 8.057, 0.975], [0.408, 6.426, 9.22], [3.019, 9.057, 7.061], [9.489, 10.327, 4.352], [7.215, 1.341, 6.961], [4.816, 1.309, 5.973], [3.487, 1.669, 8.252], [8.435, 4.693, 0.16], [8.451, 2.23, 4.642], [4.575, 7.275, 5.927], [2.223, 1.833, 10.462], [7.373, 4.251, 6.57], [6.898, 5.335, 2.727], [4.739, 5.706, 10.023], [5.254, 3.81, 4.236], [4.569, 0.396, 10.317], [1.274, 0.676, 3.069], [4.445, 3.068, 10.332], [1.264, 9.791, 5.253], [5.585, 3.072, 7.846], [9.042, 6.291, 7.34], [6.478, 3.07, 1.954], [9.111, 6.783, 3.103], [3.277, 5.384, 4.425], [0.396, 8.718, 2.849], [3.481, 3.487, 6.237], [2.703, 7.311, 10.196], [9.012, 8.382, 8.924]], "Si": [[3.678, 3.845, 4.669], [5.568, 9.883, 0.609], [9.997, 7.292, 8.185], [3.959, 4.536, 0.317], [7.574, 6.626, 3.533], [9.004, 3.412, 9.895], [1.391, 3.195, 0.308], [1.482, 6.25, 10.446], [5.654, 4.183, 2.726], [1.48, 2.28, 3.239], [4.333, 7.284, 10.004], [9.533, 3.409, 4.294], [10.089, 7.55, 2.063], [8.398, 5.417, 6.139], [8.213, 0.74, 4.033], [1.679, 8.607, 6.246], [5.218, 8.345, 2.451], [3.714, 1.695, 9.861], [8.299, 0.728, 0.857], [6.164, 0.415, 6.111], [7.145, 2.91, 7.438], [0.484, 9.991, 3.851], [8.676, 9.119, 10.316], [3.521, 6.939, 4.716], [4.317, 2.392, 7.083], [4.534, 8.435, 7.088]]}}, "structure_relaxed_by_dft": {"cubic_cell_side_angstrom": 10.504, "positions_angstrom": {"Al": [[7.987, 3.916, 1.675]], "N": [[5.086, 8.197, 0.689], [7.218, 10.083, 0.128], [2.242, 4.68, 0.089]], "O": [[6.893, 0.117, 4.711], [2.056, 7.392, 5.224], [5.706, 9.529, 6.806], [7.565, 6.384, 5.122], [2.94, 2.763, 3.704], [4.397, 4.724, 1.885], [0.692, 6.615, 1.344], [8.118, 0.738, 2.445], [9.232, 3.921, 2.828], [1.049, 2.985, 1.87], [9.602, 10.454, 0.206], [0.486, 8.125, 7.22], [5.348, 9.973, 2.261], [8.323, 3.006, 8.53], [8.47, 2.299, 0.517], [9.572, 4.639, 5.358], [0.094, 3.28, 9.847], [4.777, 7.857, 8.546], [3.993, 7.719, 3.339], [6.596, 7.826, 3.105], [0.488, 2.749, 4.428], [9.011, 8.053, 0.967], [0.386, 6.437, 9.25], [3.017, 9.042, 7.041], [9.493, 10.357, 4.372], [7.226, 1.352, 6.954], [4.827, 1.31, 5.979], [3.504, 1.671, 8.255], [8.444, 4.697, 0.167], [8.427, 2.263, 4.635], [4.576, 7.292, 5.892], [2.236, 1.844, 10.46], [7.375, 4.253, 6.562], [6.918, 5.311, 2.722], [4.73, 5.706, 10.011], [5.252, 3.801, 4.224], [4.578, 0.414, 10.336], [1.275, 0.669, 3.079], [4.458, 3.08, 10.341], [1.259, 9.791, 5.261], [5.589, 3.076, 7.84], [9.038, 6.288, 7.348], [6.484, 3.053, 1.948], [9.113, 6.78, 3.109], [3.273, 5.375, 4.416], [0.376, 8.721, 2.867], [3.486, 3.483, 6.23], [2.694, 7.298, 10.186], [9.019, 8.403, 8.917]], "Si": [[3.682, 3.837, 4.661], [5.565, 9.881, 0.612], [9.994, 7.294, 8.194], [3.959, 4.542, 0.315], [7.565, 6.615, 3.525], [9.0, 3.41, 9.904], [1.386, 3.185, 0.311], [1.474, 6.253, 10.462], [5.671, 4.169, 2.715], [1.467, 2.268, 3.249], [4.32, 7.278, 9.984], [9.534, 3.421, 4.295], [10.085, 7.552, 2.068], [8.4, 5.423, 6.136], [8.214, 0.767, 4.048], [1.675, 8.594, 6.239], [5.2, 8.337, 2.438], [3.728, 1.711, 9.861], [8.312, 0.728, 0.866], [6.174, 0.417, 6.119], [7.149, 2.917, 7.439], [0.477, 9.997, 3.866], [8.688, 9.128, 10.319], [3.509, 6.937, 4.7], [4.327, 2.394, 7.079], [4.531, 8.438, 7.064]]}}, "run_times": ["a learned potential's quench at 7 K/ps in LAMMPS, 4 melts to a run, 4 runs (399 to 401 atoms): 2,373 to 4,069 s each on 4 vCPUs (AMD EPYC).", "a learned potential's quench of 6 small cells in LAMMPS (79 atoms): 248 s on 4 vCPUs (AMD EPYC).", "r²SCAN relaxation, 6 runs (79 to 81 atoms): 26 to 61 s each on 16 vCPUs (Intel Xeon).", "r²SCAN single point, 6 runs (79 to 81 atoms): 6 to 21 s each on 16 vCPUs (Intel Xeon).", "HSE06 single point, 6 runs (79 to 81 atoms): 19 to 31 s each on 16 vCPUs (AMD EPYC, Intel Xeon)."]}